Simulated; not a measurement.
{"formula": "Zr2Nb3Ru", "space_group": "P6_3/mmc", "property": "plasma frequency and Fermi velocity", "method": {"name": "r²SCAN", "program": "The DFT code and BoltzTraP2 26.3.1", "known_error": "In our tests on 28 metals, its plasma frequencies missed the measured ones by 13% in the median and were mostly too high, most of all in the magnets Fe and FeSn, at 1.7 and 2.6 times the measured."}, "notes": ["BoltzTraP2 interpolated the bands from 198 irreducible k-points. The sums over the Fermi surface are at 300 K, without spin–orbit coupling. The plasma frequency is Drude's, unscreened. All electrons are taken to have one mean free path λ, which isn't calculated. Correlations that make electrons heavier are left out."], "structure": {"cell": {"a": 5.595, "c": 8.535}, "sites": [["Zr", "4f", "1/3", "2/3", 0.0598], ["Nb", "6h", 0.8325, 0.665, 0.25], ["Ru", "2a", 0, 0, 0]], "relaxed_in": "r²SCAN", "starting_structure": "a guess, made by putting other elements into another crystal's structure, and relaxing or resizing it with learned potentials"}, "values": {"plasma_frequency_eV": 3.2, "rms_fermi_velocity_1e5_m_per_s": 3.6, "resistivity_times_mean_free_path_1e-16_ohm_m2": 18.6, "lowest_plasma_frequency_eV": 2.88, "highest_plasma_frequency_eV": 3.35, "resistivity_times_mean_free_path_along_best_axis_1e-16_ohm_m2": 17.2, "resistivity_times_mean_free_path_along_worst_axis_1e-16_ohm_m2": 22.4}, "ground_state": {"method": "r²SCAN", "program": "dft", "energy_above_hull_meV_per_atom": 26, "magnetic_order": "none"}, "notes_on_the_results": {"notes": ["The plasma frequency is 3.35 eV in the ab plane and 2.88 along c, with a root mean square of 3.20. On their own k-mesh, these sums have 0.58 states per eV and atom at the Fermi level.", "The resistivity times λ is 17.2 × 10⁻¹⁶ Ω m² in the ab plane and 22.4 along c, with a harmonic mean of 18.6."]}, "run_times": {"this_property": ["r²SCAN single point with band energies (12 atoms, 245 k-points, bands at 48 k-points): 25 s on 4 vCPUs (AMD EPYC).", "r²SCAN single point with band energies, 4 runs (12 atoms, 245 k-points): from 11 s (bands at 95 k-points) to 24 s (bands at 320 k-points) on 16 vCPUs (AMD EPYC), summing to 66 s.", "BoltzTraP2, band interpolation and Boltzmann transport, 3 runs (12 atoms, 10 bands): from 4 s (48 irreducible k-points) to 4 s (198 irreducible k-points) on 4 vCPUs (AMD EPYC), summing to 12 s.", "Together these used 20 vCPU-minutes."]}}